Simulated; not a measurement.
{"series": "Pairs of a vacancy of Al with a defect on a site of O in α-Al2O3, at the charge -1", "what_changes": "the partner", "about": "These values are gathered from the members' own records, and the series may have further members that aren't given here. A pair of members is compared in the methods that have both. The methods disagree on it if two put it in opposite orders, each by more than any stated margin, and it's otherwise too close to tell if one is within that margin. Signs are counted likewise. A percentage is null where the mean size is within the margin. Agreement between methods doesn't show that they're right.", "quantities": [{"quantity": "the relaxation volume with the Fermi level tied to the valence band's edge, in Å³", "methods_and_checks": ["Plane-wave PAW DFT, from supercells' stresses, with each method on its own lattice. Against measurements, and as a share of their mean size, HSE06 missed the volumes of 12 dopants in Si, Ge, GaAs and diamond by 20% on average, the pressure shifts of 16 levels in Si, Ge, GaAs and InP by 19%, and the traceless dipoles of 6 defects in Si and diamond by 26%, with every clear sign right. Most of those levels' shifts are largely the band's own. No other host was checked, and so no oxide or nitride."], "members": [{"member": "Cl on a site of O", "HSE06": 9.9, "DD-r²SCAN": 9.8, "r²SCAN": 9.1}, {"member": "F on a site of O", "HSE06": 3.9, "DD-r²SCAN": 3.6, "HSEsol": 3.4}, {"member": "N on a site of O", "HSE06": 4.1, "DD-r²SCAN": 3.8, "r²SCAN": 3.8}, {"member": "a vacancy of O", "HSE06": 4.5, "DD-r²SCAN": 4.2, "r²SCAN": 4.2, "HSEsol": 4.1}], "agreement": {"margin": 0.7, "all methods": {"on_each_member's_sign": {"agree": 4, "disagree": 0}, "on_each_pair's_order": {"agree": 3, "disagree": 0, "too_close_to_tell": 3}}, "DD-r²SCAN against HSE06": {"on_each_member's_sign": {"agree": 4, "disagree": 0}, "on_each_pair's_order": {"agree": 3, "disagree": 0, "too_close_to_tell": 3}, "mean_difference": -0.25, "mean_absolute_difference_as_percent_of_the_mean_size": 4.5, "mean_absolute_difference_in_changes_between_members_as_percent_of_their_mean_size": 3.3}, "r²SCAN against HSE06": {"on_each_member's_sign": {"agree": 3, "disagree": 0}, "on_each_pair's_order": {"agree": 2, "disagree": 0, "too_close_to_tell": 1}, "mean_difference": -0.467, "mean_absolute_difference_as_percent_of_the_mean_size": 7.6, "mean_absolute_difference_in_changes_between_members_as_percent_of_their_mean_size": 8.6}, "HSEsol against HSE06": {"on_each_member's_sign": {"agree": 2, "disagree": 0}, "on_each_pair's_order": {"agree": 0, "disagree": 0, "too_close_to_tell": 1}, "mean_difference": -0.45, "mean_absolute_difference_as_percent_of_the_mean_size": 10.7, "mean_absolute_difference_in_changes_between_members_as_percent_of_their_mean_size": null}}}]}